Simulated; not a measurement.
{"formula": "CaIn2As2O7", "space_group": "R32", "property": "Raman spectrum", "method": {"name": "harmonic modes at Γ, from force constants, Born charges and Raman tensors by perturbation theory in r²SCAN, with Placzek's formula for a powder's areas at 532 nm and 300 K, off resonance", "program": "The DFT code, with our own scripts for the modes, their symmetries and their areas", "known_error": "In our tests on 40 insulators, half of 110 measured Raman lines were met within 1.4%, and nine in ten within 7%; none of those crystals had an imaginary mode at Γ."}, "notes": ["Strongest means of largest area. Widths aren't calculated, and a narrow line may stand taller.", "A mode whose frequency is imaginary or zero has no Raman strength.", "Only a few kinds of bond are examined in naming a mode's motion, so it may also stretch others.", "A negative frequency is an imaginary one.", "Stability away from Γ wasn't calculated.", "The remaining notes are on the crystal's structure and ground state.", "The gap in r²SCAN is typically 20 to 30% too narrow, by our tests."], "caution": "Some of these results are doubtful; see the notes after them.", "values": {"lines_allowed_by_symmetry": 16, "strongest_line_cm-1": null, "strongest_line_percent_of_area": null, "strongest_line_efficiency_1e-9_per_cm_per_sr": null, "total_efficiency_1e-9_per_cm_per_sr": null, "lines": [{"frequency_cm-1": -51, "symmetry": "E", "area_percent_of_strongest": null, "kinetic_energy_and_motion": "O 96%"}, {"frequency_cm-1": 42, "symmetry": "E", "area_percent_of_strongest": null, "kinetic_energy_and_motion": "In 45%, O 28%, As 27%"}, {"frequency_cm-1": 132, "symmetry": "E", "area_percent_of_strongest": null, "kinetic_energy_and_motion": "O 55%, In 22%, As 22%"}, {"frequency_cm-1": 138, "symmetry": "A1", "area_percent_of_strongest": null, "kinetic_energy_and_motion": "As 72%, O 28%"}, {"frequency_cm-1": 164, "symmetry": "E", "area_percent_of_strongest": null, "kinetic_energy_and_motion": "O 30%, As 28%, Ca 25%"}, {"frequency_cm-1": 198, "symmetry": "E", "area_percent_of_strongest": null, "kinetic_energy_and_motion": "Ca 59%, In 20%, O 16%"}, {"frequency_cm-1": 223, "symmetry": "A1", "area_percent_of_strongest": null, "kinetic_energy_and_motion": "In 95%"}, {"frequency_cm-1": 232, "symmetry": "E", "area_percent_of_strongest": null, "kinetic_energy_and_motion": "O 41%, As 32%, In 19%"}, {"frequency_cm-1": 245, "symmetry": "E", "area_percent_of_strongest": null, "kinetic_energy_and_motion": "O 66%, In 18%, As 15%"}, {"frequency_cm-1": 303, "symmetry": "A1", "area_percent_of_strongest": null, "kinetic_energy_and_motion": "O 87%"}, {"frequency_cm-1": 500, "symmetry": "E", "area_percent_of_strongest": null, "kinetic_energy_and_motion": "O 87%"}, {"frequency_cm-1": 507, "symmetry": "E", "area_percent_of_strongest": null, "kinetic_energy_and_motion": "O 90%"}, {"frequency_cm-1": 552, "symmetry": "A1", "area_percent_of_strongest": null, "kinetic_energy_and_motion": "O 92%"}, {"frequency_cm-1": 587, "symmetry": "E", "area_percent_of_strongest": null, "kinetic_energy_and_motion": "O 86%; stretches As–O"}, {"frequency_cm-1": 601, "symmetry": "E", "area_percent_of_strongest": null, "kinetic_energy_and_motion": "O 85%, As 15%; stretches As–O"}, {"frequency_cm-1": 734, "symmetry": "A1", "area_percent_of_strongest": null, "kinetic_energy_and_motion": "O 89%; stretches As–O"}], "optical_modes_by_where_symmetry_allows_them": {"Raman": "5A1", "infrared": "6A2", "Raman and infrared": "11E"}, "mean_electronic_permittivity": 3.26}, "structure": {"cell": {"a": 5.402, "c": 24.955}, "sites": [["Ca", "3a", 0, 0, 0], ["In", "6c", 0, 0, 0.4215], ["As", "6c", 0, 0, 0.2394], ["O", "3b", 0, 0, 0.5], ["O", "18f", -0.0022, 0.2864, 0.2748]], "relaxed_in": "r²SCAN", "starting_structure": "a guess, made by putting other elements into a known structure and scaling its cell"}, "ground_state": {"method": "r²SCAN", "program": "dft", "energy_above_hull_meV_per_atom": 154, "magnetic_order": "none"}, "notes_on_the_results": {"notes": ["Its lines under 50 cm⁻¹ aren't counted among the strongest, in the shares or in the efficiencies. They lie close to the laser's own line, and their areas go nearly as the inverse square of an unsure frequency. As calculated, and in percent of the strongest line above 50 cm⁻¹, the area is 18 at 42 cm⁻¹.", "By the unsettled areas, the line of largest area above 50 cm⁻¹, at 552 cm⁻¹ and of symmetry A1, has an efficiency of 130 × 10⁻⁹ per cm and steradian, and 31% of the area of all the transverse lines above 50 cm⁻¹. Together, they have 419 × 10⁻⁹ per cm and steradian.", "No strongest line or area counts as a value, since the structure is unstable as calculated.", "In the vibration at 552 cm⁻¹, with the largest move of an atom taken as 0.1 Å, the first-order changes of length include −0.01 to +0.10 Å for In–O (1.96 to 2.08 Å long, and changing most at 2.08) and −0.06 Å for Ca–O (2.42 Å long).", "For the three strongest lines above 50 cm⁻¹ by the unsettled areas, the sites with at least 15% of the kinetic energy are: O2 (92%) in the A1 line at 552 cm⁻¹; In (95%) in the A1 line at 223 cm⁻¹; O2 (29%), As (28%), Ca (25%) and In (16%) in the E line at 164 cm⁻¹. An element's sites are numbered in the structure's order.", "An imaginary frequency means that in r²SCAN the crystal would distort along that vibration. Moving the atoms along the vibration at 51i cm⁻¹ would lower the space group to C2, or further, depending on how its components are combined.", "Polar modes are given at their transverse frequencies, with only the Raman area that is scattered within about 15 cm⁻¹ of those. Their longitudinal and oblique waves scatter at other frequencies, up to 887 cm⁻¹, and are left out of the lines, the total and the shares."]}, "run_times": {"this_property": ["r²SCAN DFPT Γ-point phonons, permittivity and Born charges with their ground state (12 atoms, 49 k-points, further k-points of its own for the field's response): 21 s on 16 vCPUs (AMD EPYC).", "r²SCAN DFPT Raman tensors and χ⁽²⁾ with their ground state (12 atoms, 3×3×3 k-mesh, 4×4×4 k-mesh for the density and further k-points of its own for the field's response): 35 s on 16 vCPUs (AMD EPYC).", "Together these used 15 vCPU-minutes."]}}